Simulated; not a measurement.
{"property": "local vibrational modes of a defect", "host": "4H-SiC", "formula": "SiC", "defect": "Mg on a site of Si paired with S on a site of C", "symbol": "Mg_Si–S_C", "charge": "+1", "space_group_of_the_host": "P6_3mc", "series": ["Local modes of Mg on a site of Si paired with another defect, in 4H-SiC", "Local modes of Mg_Si–S_C in 4H-SiC, by charge", "Local modes of Mg_Si–S_C(+1) across hosts"], "method": "Every value is calculated by DFT, and not measured, in the plane-wave PAW program VASP 6.6.1, and is in the meta-GGA r²SCAN unless it's under another method's name. The cell has 160 sites, on the lattice of r²SCAN in our DFT code, with one mean-value k-point, a cutoff of 500 eV and the PAW files C_GW_new, Mg, S_GW and Si. Its charge has a uniform background, and its forces no correction for that. Each run began with a rough one in PBEsol, from neutral atoms, whose mismatch in charge can set off a BRMIX warning there. The form and spin that it starts from were the lowest at this charge in HSE06, in a search of many sites, shapes and spins in our DFT code, on an earlier build, in which this charge is stable for some Fermi levels. That leaves out states whose carrier spreads into the host's bands. Such a search misses a lower form in about 4% of cases. r²SCAN relaxed that start, and moved the light atom (Mg#1) by ±0.02 Å along three axes. The other force constants began as the perfect supercell's in r²SCAN, with guessed springs for new bonds. Those that a local mode needs were then calculated, by further moves along it, until at least 95% of it lay along calculated moves. That analysis is by our own code. To compare methods, r²SCAN, the screened hybrid HSE06 and the GGAs PBEsol and RPBE were each set to relax the defect in a cell of 96 sites with one k-point, and to move it there along the highest of those modes, up to three (only the highest of a degenerate set), allowing for a small change in their shape. All keep that one lattice. Each method's own would change its values. There is no dispersion term, spin–orbit coupling, temperature or zero-point expansion of the lattice.", "lab_check": "For modes of heavier atoms, r²SCAN passed a check against 45 measured lines in semiconductors, with none in an oxide. It found no mode for one. Its harmonic values of the rest were 2.0% off on average and 9% at worst, and its changes between defects in one host were 8% off, with the right sign in 269 of the 270 that were over 3%. HSE06 was about 2% off, and PBEsol and RPBE 3 to 4% too low. Over both H and heavier atoms, 45 isotope shifts were 4.6% off. Most of the measured lines were read in abstracts, reviews and tables, and no mode in a gap of the host's bands was among them.", "known_error": "Most defects' modes in such crystals differ by under 3% between this cell and a smaller one. But among those for which the smaller was given up, as here, they differed by up to 15%, and no cell larger than this one was tried. Harder PAW files at 950 eV changed 115 defects' modes by 0.5% on average and 7% at most. Moving every atom changed three defects' by at most 0.2%. A mode near a band's edge can count as local in one cell and not in another, and one can be missed if it's weakly localised, above all in a gap, or if it lies mostly on a displaced neighbour. Under 1,000 cm⁻¹ HSE06's values, which come from its forces, are now and then rough. ", "definitions": "A local mode here lies outside the perfect crystal's phonon bands (over 1% above their top, or in a gap and 2.5% clear of them), and has at least 30% of its kinetic energy on the light atoms and their neighbours. The defect's other atoms may have modes of their own, which are given apart, and only where they were calculated and lie over 2% above the bands. The point group is that of the atoms within about 3 Å of the defect, to 0.05 Å. Modes that it makes degenerate are given as one, at their mean, since the cell's shape and its k-points can split them, and can lower the point group too. Wavenumbers are harmonic unless they're called anharmonic, and are for each element's commonest isotope. Whether a mode shows in infrared absorption or Raman scattering isn't calculated. A light atom's force constants and own wavenumbers are with every other atom held, along its three principal axes, and aren't lines of a spectrum. Its quartiles are those of the wavenumbers among which its kinetic energy along that axis is shared once all atoms move. Inside the host's bands these are rough, since they rest mostly on the perfect crystal's force constants, and are no sharp lines. A small v is a vacancy.", "notes": ["In r²SCAN an empty level lies only 0.24 eV above a filled one of the same spin, which can soften its modes too much.", "A smaller cell, of 96 sites, was tried first and given up. A light atom's bond came out 1.3% off the search's.", "HSE06 has no value for a mode that may mix strongly with others in that method, or that it found unstable.", "PBEsol has no value for a mode that may mix strongly with others in that method, or that it found unstable.", "RPBE has no value for a mode that may mix strongly with others in that method, or that it found unstable."], "structure_in_r²SCAN": {"shape": "One Mg lies 0.52 Å from a 4-fold site of Si, with 4 C at 2.02 to 2.57 Å and 1 S at 2.35 Å. One S lies on a 4-fold site of C, with 3 Si at 2.16 Å and 1 Mg at 2.35 Å. Those two atoms are 2.35 Å apart.", "point_group": "C3v", "atoms_Å": {"Mg#1": "0.000 0.000 0.000", "C#2": "1.749 0.998 -0.181", "C#3": "-1.770 0.997 -0.187", "C#4": "-0.009 -2.062 -0.193", "S#5": "-0.009 -0.013 2.352", "C#6": "-0.005 -0.004 -2.567", "Si#7": "-1.615 0.908 -2.019"}, "largest_force_left_eV/Å": 0.009}, "electrons_in_r²SCAN": {"net_spin_μB": 1, "moments_in_the_atoms'_spheres_μB": {"C#3": 0.11, "C#4": 0.22}, "least_gap_within_one_spin_at_the_k_point_eV": 0.24, "energies_of_other_net_spins_above_it_unrelaxed_with_96_sites_and_one_k_point_eV": {"3 μB": 2.68}}, "top_of_the_host's_phonon_bands_in_r²SCAN": "956 cm⁻¹, from the force constants of a perfect cell of 160 sites. Those lack the long-range field of the longest longitudinal optical waves, which may lie higher, or in a gap. Without that field a gap among the optical bands can also close, and a mode in it then isn't listed.", "local_modes": [{"r²SCAN_wavenumber_cm⁻¹": 697, "degeneracy": 2, "split_in_this_cell_into_cm⁻¹": [710, 684], "lies": "in the gap between the host's phonon bands, from 627 to 740 cm⁻¹", "motion": "It's mostly a motion of other atoms, with under a tenth of its kinetic energy on Mg#1.", "shares_of_its_kinetic_energy": {"C#3": 0.23, "C#6": 0.17, "C#2": 0.16, "C#4": 0.09, "Mg#1": 0.07, "Si#7": 0.05}, "isotopes_in_r²SCAN": [{"change": "²⁶Mg in place of ²⁴Mg at Mg#1", "no_value": "It then mixes with other modes, or no longer counts as local."}]}, {"r²SCAN_wavenumber_cm⁻¹": 659, "degeneracy": 1, "lies": "in the gap between the host's phonon bands, from 627 to 740 cm⁻¹", "motion": "It's mostly a motion of other atoms, with under a tenth of its kinetic energy on Mg#1.", "shares_of_its_kinetic_energy": {"C#4": 0.43, "C#6": 0.17, "C#3": 0.07, "C#2": 0.04}, "moves_for_a_longest_of_1": {"Mg#1": "0.03 0.13 0.04", "C#2": "0.25 0.14 -0.14", "C#3": "-0.30 0.19 -0.17", "C#4": "0.02 -0.89 -0.46", "C#6": "0.03 0.08 0.61", "Si#7": "0.06 -0.05 0.03"}, "changes_of_bonds_with_those_moves": {"Mg#1–C#2": 0.21, "Mg#1–C#3": 0.33, "Mg#1–C#4": 1.06, "Mg#1–C#6": -0.57}, "isotopes_in_r²SCAN": [{"change": "¹³C in place of ¹²C at C#4", "wavenumber_cm⁻¹": 647, "shift_cm⁻¹": -12.7}], "by_method_with_96_sites_and_one_k_point_cm⁻¹": {"r²SCAN": 664, "HSE06": 650, "PBEsol": 656, "RPBE": 661}, "methods'_range_as_%_of_their_mean": 2.1}], "light_atoms_in_r²SCAN": [{"atom": "Mg#1", "neighbours_Å": {"C#2": 2.021, "C#3": 2.04, "C#4": 2.071, "S#5": 2.352, "C#6": 2.567}, "principal_axes": [{"axis": "-0.92 -0.39 0.03", "force_constant_eV/Å²": 16.9, "own_wavenumber_cm⁻¹": 438, "quartiles_cm⁻¹": [250, 350, 510]}, {"axis": "-0.39 0.92 -0.04", "force_constant_eV/Å²": 13.6, "own_wavenumber_cm⁻¹": 393, "quartiles_cm⁻¹": [250, 350, 440]}, {"axis": "0.01 0.05 1.00", "force_constant_eV/Å²": 10.0, "own_wavenumber_cm⁻¹": 338, "quartiles_cm⁻¹": [180, 330, 430]}]}], "bonds_by_method_with_96_sites_and_one_k_point_Å": {"mean from Mg#1 to C#2, C#3 and C#4": {"r²SCAN": 2.039, "HSE06": 2.045, "PBEsol": 2.039, "RPBE": 2.039}}, "host_crystal": {"primitive_cell_Å": ["3.0779 0.0000 0.0000", "-1.5390 2.6655 0.0000", "0.0000 0.0000 10.0772"], "supercell_matrices": {"160 sites": [[0, 4, 0], [2, -1, -1], [-5, -2, 0]], "96 sites": [[4, 2, 0], [-2, 2, 0], [1, 2, 1]]}}, "run_times": ["r²SCAN relaxation, force constants and local modes, in VASP, in the small cell (96 atoms): 16,222 s on 16 vCPUs (AMD EPYC).", "r²SCAN relaxation, force constants and local modes, in VASP, in the main cell (160 atoms): 28,300 s on 16 vCPUs (AMD EPYC).", "r²SCAN relaxation and displacements, in VASP, in the small cell (96 atoms): 1,257 s on 16 vCPUs (Intel Xeon).", "HSE06 relaxation and displacements, in VASP, in the small cell (96 atoms): 2,809 s on 32 vCPUs (AMD EPYC).", "PBEsol relaxation and displacements, in VASP, in the small cell (96 atoms): 835 s on 16 vCPUs (AMD EPYC).", "RPBE relaxation and displacements, in VASP, in the small cell (96 atoms): 455 s on 16 vCPUs (Intel Xeon).", "r²SCAN single point at another spin, in VASP, in the small cell (96 atoms): 119 s on 16 vCPUs (AMD EPYC)."]}